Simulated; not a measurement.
{"material": "Fddd Sc₂S₃(001) on R3m GeTe(11-20)", "family": "junctions of semiconductors and insulators", "design": {"substrate": "GeTe", "film": "Sc2S3", "fit": 1}, "method": "One abrupt interface between two stoichiometric slabs in vacuum, at 0 K, with the film strained to the substrate. Indices are on the axes of each space group's standard setting. Each crystal was relaxed beforehand in r²SCAN+rVV10 in VASP. The learned potential PET-MAD ranked its faces and endings, and with D3 chose the arrangement, and but for magnetic metals and some other magnets set the film's thinning and inner displacements and each slab's far face, which DFT holds as they are. r²SCAN+rVV10 in our DFT code (PAW, 480 eV, dipole correction) relaxed up to 6 Å on each side of the interface, and the same atoms of each slab alone, for up to three pairs of endings. The values are those of the pair with the highest work of separation less the cost of its two cuts, which is the potential's less what the bare slabs gain in DFT. Band edges are those of the unstrained bulk crystals in HSE06, plus any spin–orbit shift, lined up by the atoms' potentials in each slab's middle, and followed to the interface along any field there. The spin–orbit shifts of GeTe are HSE06's own, on that build. They're how far the whole zone's edges move, against the mean potential, when the coupling is turned on.", "check_against_measurements": {"summary": "The valence offsets were compared with published measurements on 103 pairs, whatever face was measured, and the conduction offsets on 40, many of them derived from measured gaps. They were 0.91 and 0.93 eV off (root mean square). Half of the valence offsets were within 0.38 eV, but 19 missed by over 1 eV, and the worst by 3.9 eV. Sorted afterwards, those with a face that is said to be made neutral by a partly filled plane, or with a warning of a field, did no better than predicting no change, and those with a gap of over 6 eV were about 1.2 eV off. The work and the dipole are unchecked. About a fifth of the library was added after this comparison: most of its magnets, ordered alloys and semimetals, every crystal of over 24 atoms, and those with Pr, Nd or a noble gas.", "properties": {"valence offset": {"bar": "missed, with a mean error in a change of 0.92 eV, against a bar of 0.35 and 1.76 for predicting no change", "least_change_taken_as_resolved": "0.95 eV"}, "conduction offset": {"bar": "missed, with a mean error in a change of 0.70 eV, against a bar of 0.35 and 1.42 for predicting no change", "least_change_taken_as_resolved": "0.95 eV"}}}, "known_limit": "Our DFT code often warns that a k-mesh, which is shifted off Γ, lacks the crystal's symmetry. For 107 bulk crystals with that warning, the HSE06 gaps were within 0.1 eV of VASP's. Its effect on the slabs is untested.", "warnings": ["Nothing tests how far the two crystals would react in time, or whether this interface could be grown. Other faces, endings or oxygen contents can give very different values."], "caution": "Some of these results are doubtful; see the notes after them.", "substrate": {"formula": "GeTe", "space_group": "R3m", "lattice_lengths_A": [4.177, 4.177, 10.751], "face": "(11-20)", "cells_in_the_ending": 1, "outer_planes_before_relaxing": "GeTe, GeTe at 2.1 Å", "on_the_relaxed_bare_face": "each element's outermost atom lies at a depth of 0.0 Å for Te and 0.2 Å for Ge", "hse06_gap_eV": 0.6, "r2scan_rvv10_gap_without_spin_orbit_coupling_eV": 0.55, "spin_orbit_coupling_included": true, "bare_ionisation_energy_eV": 4.65, "bare_electron_affinity_eV": 4.05}, "film": {"formula": "Sc2S3", "space_group": "Fddd", "lattice_lengths_A": [7.385, 10.382, 22.053], "face": "(001)", "cells_in_the_ending": 1, "outer_planes_before_relaxing": "ScS₂, Sc₂S₂ at 1.8 Å", "on_the_relaxed_bare_face": "each element's outermost atom lies at a depth of 0.0 Å for S and 0.3 Å for Sc", "note": "The lattice lengths are the unstrained crystal's, and the bare levels the strained film's.", "hse06_gap_eV": 1.93, "r2scan_rvv10_gap_without_spin_orbit_coupling_eV": 1.31, "spin_orbit_coupling_included": false, "bare_ionisation_energy_eV": 6.05, "bare_electron_affinity_eV": 4.12}, "fit": "2 cells of Sc₂S₃(001) on 3 of GeTe(11-20), with [100] along [1-102], in 77.8 Å² and 146 atoms; the film is strained by +3.0% and −1.5% in the plane and −0.4% along its normal", "values": {"valence_offset_eV": -1.44, "conduction_offset_eV": -0.11, "work_of_separation_J_per_m2": 0.44, "shortest_distance_across_A": 2.46, "interface_dipole_eV": -0.04, "alignment": "between types I and II, as the two conduction edges are nearly level"}, "standard_errors": {}, "definitions": {"valence_offset_eV": "The film's valence edge less the substrate's.", "conduction_offset_eV": "The film's conduction edge less the substrate's.", "work_of_separation_J_per_m2": "The energy to part the interface into two relaxed slabs, with the film still strained.", "shortest_distance_across_A": "The shortest distance between an atom of the substrate and one of the film.", "interface_dipole_eV": "How far joining raises the film's levels against the substrate's, from where a common vacuum level puts them."}, "search": ["the learned potential PET-MAD, with D3's dispersion, relaxed 32 placings, and has a work of separation of 0.52 J/m² for this one", "GeTe ends, before relaxing and in one cell of its face, in GeTe, GeTe at 2.1 Å", "Sc₂S₃ ends, before relaxing and in one cell of its face, in ScS₂, Sc₂S₂ at 1.8 Å"], "other_endings": [], "bonding": "shortest distance across 2.46 Å (S–Ge, the film's atom first); contacts within 1.17 times their covalent radii and 0.7 Å of both atoms' shortest: S–Ge 1.3 per nm² at 2.46 Å, Sc–Te 2.6 per nm² at 3.04–3.05 Å", "structure": {"cell_A": [[4.6, 6.002, 0.0], [-8.358, 6.002, 0.0], [0.0, 0.0, 57.6]], "symbols": "Ge Te Ge Te Ge Te Ge Te Ge Te Ge Te Ge Te Ge Te Ge Te Ge Te Ge Te Ge Te Ge Te Ge Te Ge Te Ge Te Ge Te Ge Te Ge Te Ge Te Ge Te Ge Te Ge Te Ge Te Ge Te Ge Te Ge Te Ge Te Ge Te Ge Te Ge Te Ge Te Ge Te Sc S S Sc S S Sc S S Sc Sc S S Sc S S Sc S S Sc Sc S S Sc S S Sc S S Sc Sc S S Sc S S Sc S S Sc Sc S S Sc S S Sc S S Sc Sc S S Sc S S Sc S S Sc Sc S S Sc S S Sc S S Sc Sc S S Sc S S Sc S S Sc", "substrate_atoms": 66, "positions_from_the_learned_potential_A": [[-4.34, 6.07, 7.33], [0.07, 8.76, 7.06], [-1.96, 8.94, 8.94], [-6.56, 5.78, 9.14], [-4.13, 6.08, 11.41], [0.1, 8.8, 11.33], [-1.76, 8.99, 13.39], [-6.51, 5.79, 13.39], [-4.06, 5.99, 15.48], [0.11, 8.8, 15.48], [-1.76, 8.99, 17.57], [-6.51, 5.79, 17.57], [-4.06, 5.99, 19.66], [0.11, 8.8, 19.66], [-1.76, 8.99, 21.75], [-6.51, 5.79, 21.75], [-4.2, 6.04, 23.69], [0.2, 8.81, 23.74], [-1.97, 9.02, 25.89], [-6.48, 5.83, 26.21], [-4.28, 6.22, 28.01], [-0.16, 8.84, 27.89], [4.3, 6.07, 7.33], [-4.25, 8.76, 7.06], [2.08, 2.94, 8.94], [2.08, 5.78, 9.14], [-0.09, 0.08, 11.41], [-4.22, 8.8, 11.33], [2.28, 2.99, 13.39], [2.13, 5.79, 13.39], [4.58, 5.99, 15.48], [-4.21, 8.8, 15.48], [2.28, 2.99, 17.57], [2.13, 5.79, 17.57], [4.58, 5.99, 19.66], [-4.21, 8.8, 19.66], [2.28, 2.99, 21.75], [2.13, 5.79, 21.75], [4.4, 6.08, 23.88], [-4.23, 8.8, 23.73], [2.15, 3.04, 25.99], [2.11, 5.83, 25.94], [-0.12, 0.09, 28.28], [-4.07, 8.88, 27.74], [-0.02, 6.07, 7.33], [-0.21, 2.76, 7.06], [-2.24, 2.94, 8.94], [-2.24, 5.78, 9.14], [0.19, 6.08, 11.41], [-0.18, 2.79, 11.33], [-2.04, 2.99, 13.39], [-2.19, 5.79, 13.39], [0.26, 5.99, 15.48], [-0.17, 2.79, 15.48], [-2.04, 2.99, 17.57], [-2.19, 5.79, 17.57], [0.26, 5.99, 19.66], [-0.17, 2.79, 19.66], [-2.04, 2.99, 21.75], [-2.19, 5.79, 21.75], [0.27, 6.06, 23.84], [-0.21, 2.81, 23.86], [-2.14, 2.96, 26.21], [-2.23, 5.79, 26.24], [-0.09, 6.14, 28.12], [-0.03, 2.83, 28.1], [-6.36, 7.41, 50.28], [0.04, 2.84, 50.53], [-4.4, 5.97, 50.54], [-1.25, 1.4, 48.83], [-7.46, 5.93, 48.68], [-5.26, 8.89, 48.68], [1.06, 4.41, 48.77], [-4.26, 5.97, 46.97], [-0.11, 2.84, 46.97], [-6.36, 7.41, 46.82], [-1.24, 1.41, 45.11], [-5.24, 8.84, 45.02], [-7.49, 5.97, 45.02], [-4.06, 10.41, 43.32], [-0.16, 2.84, 43.26], [-4.21, 5.98, 43.26], [-6.36, 7.4, 43.18], [-7.59, 5.86, 41.48], [-5.14, 8.96, 41.48], [-1.24, 1.41, 41.41], [-4.06, 10.41, 39.6], [-4.2, 5.95, 39.53], [-0.17, 2.86, 39.54], [-5.42, 4.4, 37.83], [-5.14, 8.98, 37.76], [-7.58, 5.84, 37.76], [-3.12, 7.41, 37.7], [-0.07, 2.97, 36.0], [-4.3, 5.84, 35.99], [-4.06, 10.41, 35.9], [-5.43, 4.39, 34.16], [-7.55, 5.81, 33.99], [-5.18, 8.94, 34.06], [-6.35, 7.4, 32.33], [-4.34, 5.84, 32.26], [-0.07, 2.9, 32.35], [-4.1, 10.33, 32.2], [-5.39, 8.91, 30.59], [-7.34, 5.78, 30.4], [0.92, 4.3, 30.6], [0.12, 7.41, 50.28], [-1.84, 8.84, 50.53], [2.08, 5.97, 50.54], [-3.12, 7.41, 48.83], [-0.99, 5.93, 48.68], [-3.38, 2.89, 48.68], [-5.42, 4.41, 48.77], [2.22, 5.97, 46.97], [-1.99, 8.84, 46.97], [0.12, 7.41, 46.82], [-3.12, 7.41, 45.11], [-3.36, 2.84, 45.02], [-1.01, 5.97, 45.02], [-2.18, 4.41, 43.32], [-2.04, 8.84, 43.26], [2.27, 5.98, 43.26], [0.12, 7.4, 43.18], [-1.11, 5.86, 41.48], [-3.26, 2.95, 41.48], [-3.12, 7.41, 41.41], [-2.18, 4.41, 39.6], [2.28, 5.95, 39.53], [-2.04, 8.86, 39.54], [1.06, 4.4, 37.83], [-3.26, 2.98, 37.76], [-1.1, 5.84, 37.76], [-1.24, 1.4, 37.7], [-1.94, 8.97, 36.0], [2.18, 5.84, 35.99], [-2.18, 4.41, 35.9], [1.06, 4.39, 34.19], [-1.03, 5.85, 34.07], [-3.33, 2.95, 34.11], [0.16, 7.4, 32.33], [2.12, 5.8, 32.24], [-1.87, 8.95, 32.22], [-2.2, 4.39, 32.31], [-3.24, 2.84, 30.66], [-1.04, 5.93, 30.52], [-5.25, 4.3, 30.51]], "relaxed_positions_A": [[-4.34, 6.07, 7.33], [0.07, 8.76, 7.06], [-1.96, 8.94, 8.94], [-6.56, 5.78, 9.14], [-4.13, 6.08, 11.41], [0.1, 8.8, 11.33], [-1.76, 8.99, 13.39], [-6.51, 5.79, 13.39], [-4.06, 5.99, 15.48], [0.11, 8.8, 15.48], [-1.76, 8.99, 17.57], [-6.51, 5.79, 17.57], [-4.06, 5.99, 19.66], [0.11, 8.8, 19.66], [-1.76, 8.99, 21.75], [-6.51, 5.79, 21.75], [-4.15, 6.06, 23.69], [0.18, 8.81, 23.76], [-2.0, 9.05, 25.89], [-6.55, 5.86, 26.2], [-4.27, 6.22, 27.91], [-0.15, 8.83, 27.84], [4.3, 6.07, 7.33], [-4.25, 8.76, 7.06], [2.08, 2.94, 8.94], [2.08, 5.78, 9.14], [-0.09, 0.08, 11.41], [-4.22, 8.8, 11.33], [2.28, 2.99, 13.39], [2.13, 5.79, 13.39], [4.58, 5.99, 15.48], [-4.21, 8.8, 15.48], [2.28, 2.99, 17.57], [2.13, 5.79, 17.57], [4.58, 5.99, 19.66], [-4.21, 8.8, 19.66], [2.28, 2.99, 21.75], [2.13, 5.79, 21.75], [4.51, 6.09, 23.81], [-4.24, 8.79, 23.75], [2.13, 3.05, 26.0], [2.06, 5.86, 25.91], [-0.15, 0.12, 28.27], [-4.09, 8.87, 27.74], [-0.02, 6.07, 7.33], [-0.21, 2.76, 7.06], [-2.24, 2.94, 8.94], [-2.24, 5.78, 9.14], [0.19, 6.08, 11.41], [-0.18, 2.79, 11.33], [-2.04, 2.99, 13.39], [-2.19, 5.79, 13.39], [0.26, 5.99, 15.48], [-0.17, 2.79, 15.48], [-2.04, 2.99, 17.57], [-2.19, 5.79, 17.57], [0.26, 5.99, 19.66], [-0.17, 2.79, 19.66], [-2.04, 2.99, 21.75], [-2.19, 5.79, 21.75], [0.24, 6.08, 23.79], [-0.2, 2.8, 23.88], [-2.11, 2.96, 26.14], [-2.25, 5.79, 26.07], [-0.02, 6.14, 27.83], [-0.05, 2.84, 28.12], [-6.37, 7.38, 50.3], [0.03, 2.81, 50.55], [-4.41, 5.94, 50.55], [-1.25, 1.37, 48.85], [-7.47, 5.9, 48.7], [-5.27, 8.86, 48.7], [1.05, 4.38, 48.79], [-4.26, 5.94, 46.99], [-0.12, 2.81, 46.99], [-6.37, 7.37, 46.84], [-1.25, 1.38, 45.13], [-5.25, 8.81, 45.04], [-7.49, 5.94, 45.04], [-4.07, 10.38, 43.34], [-0.16, 2.81, 43.28], [-4.21, 5.95, 43.28], [-6.37, 7.37, 43.2], [-7.59, 5.83, 41.5], [-5.15, 8.92, 41.5], [-1.25, 1.38, 41.43], [-4.07, 10.38, 39.62], [-4.21, 5.92, 39.55], [-0.17, 2.83, 39.55], [-5.43, 4.37, 37.85], [-5.15, 8.95, 37.78], [-7.58, 5.81, 37.78], [-3.13, 7.37, 37.72], [-0.07, 2.94, 36.02], [-4.31, 5.81, 36.01], [-4.07, 10.38, 35.92], [-5.44, 4.37, 34.16], [-7.56, 5.78, 34.02], [-5.19, 8.91, 34.08], [-6.36, 7.38, 32.32], [-4.36, 5.8, 32.25], [-0.08, 2.87, 32.38], [-4.11, 10.32, 32.21], [-5.41, 8.9, 30.61], [-7.35, 5.76, 30.4], [0.9, 4.29, 30.62], [0.11, 7.38, 50.3], [-1.85, 8.81, 50.55], [2.07, 5.94, 50.55], [-3.13, 7.37, 48.85], [-0.99, 5.9, 48.7], [-3.39, 2.86, 48.7], [-5.43, 4.38, 48.79], [2.22, 5.94, 46.99], [-2.0, 8.81, 46.99], [0.11, 7.37, 46.84], [-3.13, 7.38, 45.13], [-3.37, 2.81, 45.04], [-1.01, 5.94, 45.04], [-2.19, 4.37, 43.34], [-2.04, 8.81, 43.28], [2.27, 5.95, 43.28], [0.11, 7.37, 43.2], [-1.12, 5.83, 41.5], [-3.27, 2.92, 41.5], [-3.13, 7.38, 41.43], [-2.19, 4.38, 39.62], [2.27, 5.92, 39.55], [-2.05, 8.83, 39.55], [1.05, 4.37, 37.85], [-3.27, 2.94, 37.78], [-1.1, 5.81, 37.78], [-1.25, 1.37, 37.72], [-1.95, 8.94, 36.02], [2.17, 5.81, 36.01], [-2.19, 4.37, 35.92], [1.05, 4.36, 34.2], [-1.03, 5.82, 34.13], [-3.34, 2.94, 34.14], [0.14, 7.36, 32.35], [2.12, 5.77, 32.28], [-1.88, 8.93, 32.24], [-2.21, 4.39, 32.31], [-3.25, 2.82, 30.7], [-1.03, 5.89, 30.6], [-5.28, 4.24, 30.49]], "largest_force_eV_per_A": 0.049}, "notes_on_the_results": {"warnings": ["The comparison with measurements had no search of the whole zone, and took every spin–orbit shift from r²SCAN, so it doesn't test how the edges of GeTe are found here."]}, "run_times": ["structure search with the learned potential PET-MAD and D3 (146 atoms): 212 s on 16 vCPUs (AMD EPYC).", "r²SCAN+rVV10 potentials and edges of a bulk crystal in our DFT code, 2 runs (2 to 20 atoms): 6 to 11 s each on 16 vCPUs (AMD EPYC).", "HSE06 band edges of a bulk crystal in our DFT code (2 atoms): 11 s on 16 vCPUs (AMD EPYC).", "HSE06 band edges of a bulk crystal in our DFT code (20 atoms): 10 s on 60 vCPUs (AMD EPYC).", "r²SCAN+rVV10 relaxation of a slab in our DFT code, 3 runs (66 to 146 atoms): 34 to 485 s each on 16 vCPUs (AMD EPYC, Intel Xeon).", "r²SCAN+rVV10 single point of a slab in our DFT code, 3 runs (66 to 146 atoms): 25 to 186 s each on 16 vCPUs (AMD EPYC).", "HSE06 band edges of GeTe, at listed points and over the zone, in our DFT code (2 atoms): 11 s on 16 vCPUs (AMD EPYC).", "HSE06 band edges of GeTe over the zone, without and with spin–orbit coupling, each started from r²SCAN, in our DFT code (2 atoms): 110 s on 16 vCPUs (Intel Xeon).", "HSE06 band edges of Sc₂S₃, at listed points and over the zone, in our DFT code (20 atoms): 44 s on 16 vCPUs (AMD EPYC)."]}